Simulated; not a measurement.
{"material": "Fm-3m Rh(100) on Ia-3 In₂O₃(100)", "family": "metals on semiconductors and insulators", "design": {"substrate": "In2O3", "film": "Rh", "fit": 1}, "method": "One abrupt interface between two stoichiometric slabs in vacuum, at 0 K, with the film strained to the substrate. Indices are on the axes of each space group's standard setting. Each crystal was relaxed beforehand in r²SCAN+rVV10 in VASP. The learned potential PET-MAD ranked its faces and endings, and with D3 chose the arrangement, and but for magnetic metals and some other magnets set the film's thinning and inner displacements and each slab's far face, which DFT holds as they are. r²SCAN+rVV10 in our DFT code (PAW, 480 eV, dipole correction) relaxed up to 6 Å on each side of the interface, and the same atoms of each slab alone, for up to three pairs of endings. The values are those of the pair with the highest work of separation less the cost of its two cuts, which is the potential's less what the bare slabs gain in DFT. That pair's bare substrate is then looked up in a table, made once beforehand, of the slabs that this library's calculations relaxed for the same cut of that face. The lowest in the same cell and on the same k-mesh is taken, unless one on another mesh, or in a smaller cell that tiles this one, is clearly lower. Any with more paired anions is passed over. The table's slab is run as it stands, in this cell and on this k-mesh, and here it's 0.41 J/m² lower than the search's own. So the work of separation, the substrate's bare levels and the dipole are that slab's. The bare film is the search's own, and may not be its lowest. The field that carries the joined cell's band edges to the interface is still fitted with the search's own slab. Band edges are those of the unstrained bulk crystals in HSE06, plus any spin–orbit shift, lined up by the atoms' potentials in each slab's middle, and followed to the interface along any field there. The spin–orbit shifts of In₂O₃ are from r²SCAN in VASP.", "check_against_measurements": {"summary": "The barriers were compared with published measurements on 249 pairs, whatever face was measured and with a pair's two barriers related by its measured gap, and were 0.45 eV off for electrons and 0.53 for holes (root mean square), with the largest misses on wide gaps. Their differences between two substrates under one metal beat predicting none, though for electrons only narrowly without the gaps of over 5 eV, but those between two metals on one substrate didn't: they were 0.44 eV off against 0.38, though 70% of those measured at 0.2 eV or more had the right sign. The works were compared with those of 62 pairs, mostly from liquid drops on ceramics or glass and then raised by 28% (the median by which the solid metals' calculated surface energies exceed their liquids' measured surface tensions), and were 0.76 J/m² too high on average, most of all on nitrides, SiC and diamond, and their differences were worse than predicting none (1.04 against 0.54 J/m²). The dipole is unchecked. Where two metals' barriers were calculated to differ by 0.65 eV or more, the measured difference was typically a third of that, so a ranking of metals is the calculation's, and may not hold in real contacts. The 25 electron barriers that were calculated at 0.6 eV or less, with 1.5 eV or more for holes, were 0.5 eV too low on average. About a fifth of the library was added after this comparison: most of its magnets, ordered alloys and semimetals, every crystal of over 24 atoms, and those with Pr, Nd or a noble gas. Eleven electron barriers with those metals, seven of them Cr's, were then 0.77 eV off, or 0.43 without Cr on BN, which was 2.2 eV too low. Three more were stopped unfinished.", "properties": {"electron barrier": {"bar": "missed, with an error in a change of substrate of 0.63 eV, against a bar of 0.40 and 1.31 for predicting no change", "least_change_taken_as_resolved": "0.65 eV"}, "hole barrier": {"bar": "missed, with an error in a change of substrate of 0.80 eV, against a bar of 0.40 and 1.71 for predicting no change", "least_change_taken_as_resolved": "0.8 eV"}}, "failed": {"a barrier's change between two metals on one substrate": "an error of 0.44 eV, against a bar of 0.40 and 0.38 for predicting no change", "work of separation": "an error in a change of 1.04 J/m², against a bar of 0.45 and 0.54 for predicting no change"}}, "known_limit": "Against measurements of liquid metals on crystals with a gap, this method's works of separation did worse than predicting no change. They are those of ideal, clean faces, and can be many times the measured ones, above all on diamond, SiC and nitrides.", "warnings": ["Only those faces of In₂O₃ that have small cells were tried, so it may have one of lower energy.", "Nothing tests how far the two crystals would react in time, or whether this interface could be grown. Other faces, endings or oxygen contents can give very different values."], "caution": "Some of these results are doubtful; see the notes after them.", "substrate": {"formula": "In2O3", "space_group": "Ia-3", "lattice_lengths_A": [10.15, 10.15, 10.15], "face": "(100)", "cells_in_the_ending": 1, "outer_planes_before_relaxing": "O, In₂ at 1.2 Å, In₂ at 1.5 Å, O₇ at 2.4 Å (the cut goes through a plane of O₈, and leaves it partly filled, with O)", "on_the_relaxed_bare_face": "each element's outermost atom lies at a depth of 0.0 Å for O and 1.2 Å for In", "hse06_gap_eV": 2.6, "r2scan_rvv10_gap_without_spin_orbit_coupling_eV": 1.61, "spin_orbit_coupling_included": true, "bare_ionisation_energy_eV": 8.23, "bare_electron_affinity_eV": 5.63}, "film": {"formula": "Rh", "space_group": "Fm-3m", "lattice_lengths_A": [3.795, 3.795, 3.795], "face": "(100)", "cells_in_the_ending": 1, "outer_planes_before_relaxing": "Rh, Rh at 1.9 Å", "note": "The lattice lengths are the unstrained crystal's, and the bare levels the strained film's.", "bare_work_function_eV": 5.16}, "fit": "13 cells of Rh(100) on 1 of In₂O₃(100), with [05-1] along [001], in 103.0 Å² and 251 atoms; the film is strained by +4.9% and +4.9% in the plane and −4.4% along its normal", "values": {"electron_barrier_eV": 0.03, "hole_barrier_eV": 2.57, "work_of_separation_J_per_m2": 1.67, "shortest_distance_across_A": 1.91, "interface_dipole_eV": -0.5}, "standard_errors": {"electron_barrier_eV": 0.21, "hole_barrier_eV": 0.21, "work_of_separation_J_per_m2": 0.11, "shortest_distance_across_A": 0.03, "interface_dipole_eV": 0.26}, "definitions": {"electron_barrier_eV": "The substrate's conduction edge less the Fermi level.", "hole_barrier_eV": "The Fermi level less the substrate's valence edge.", "work_of_separation_J_per_m2": "The energy to part the interface into two relaxed slabs, with the film still strained.", "shortest_distance_across_A": "The shortest distance between an atom of the substrate and one of the film.", "interface_dipole_eV": "How far joining raises the film's levels against the substrate's, from where a common vacuum level puts them.", "standard_errors": "Rough allowances for tied endings or joined cells, a field in a slab, charge in r²SCAN's bands or a semimetal's gap on the k-mesh. They aren't statistical, and leave out the method's own error."}, "search": ["the learned potential PET-MAD, with D3's dispersion, relaxed 32 placings of 2 pairs of endings, and has a work of separation of 2.01 J/m² for this one, against its own bare slabs", "In₂O₃ ends, before relaxing and in one cell of its face, in O, In₂ at 1.2 Å, In₂ at 1.5 Å, O₇ at 2.4 Å (the cut goes through a plane of O₈, and leaves it partly filled, with O)"], "other_endings": ["with In₂O₃ ending in O₂, In₂ at 1.2 Å, In₂ at 1.5 Å, O₆ at 2.3 Å (the cut goes through a plane of O₈, and leaves it partly filled, with O₂), the search's own cells rank 0.03 J/m² behind in the same DFT, and that pair was taken no further", "another pair of endings ties with the first, in this ranking or in the potential's alone, so its values could have come first"], "bonding": "shortest distance across 1.91 Å (Rh–O, the film's atom first); contacts within 1.17 times their covalent radii and 0.7 Å of both atoms' shortest: Rh–O 6.8 per nm² at 1.91–2.19 Å, Rh–In 9.7 per nm² at 2.54–3.00 Å", "structure": {"cell_A": [[10.15, 0.0, 0.0], [0.0, 10.15, 0.0], [0.0, 0.0, 48.0]], "symbols": "O In In In In O O O O O O O O O O O In In In In In In In In O O O O O O O O O O O O In In In In In In In In O O O O O O O O O O O O In In In In In In In In O O O O O O O O O O O O In In In In In In In In O O O O O O O O O O O O In In In In In In In In O O O O O O O O O O O O In In In In In In In In O O O O O O O O O O O O In In In In In In In In O O O O O O O O O O O In In In In O Rh Rh Rh Rh Rh Rh Rh Rh Rh Rh Rh Rh Rh Rh Rh Rh Rh Rh Rh Rh Rh Rh Rh Rh Rh Rh Rh Rh Rh Rh Rh Rh Rh Rh Rh Rh Rh Rh Rh Rh Rh Rh Rh Rh Rh Rh Rh Rh Rh Rh Rh Rh Rh Rh Rh Rh Rh Rh Rh Rh Rh Rh Rh Rh Rh Rh Rh Rh Rh Rh Rh Rh Rh Rh Rh Rh Rh Rh Rh Rh Rh Rh Rh Rh Rh Rh Rh Rh Rh Rh Rh", "substrate_atoms": 160, "positions_from_the_learned_potential_A": [[9.06, 6.18, 7.36], [4.91, 7.55, 8.89], [9.81, 7.58, 8.57], [2.46, 0.05, 9.1], [8.01, 5.12, 8.78], [1.59, 8.31, 9.01], [9.25, 3.57, 9.57], [6.76, 7.0, 9.12], [3.76, 1.6, 9.46], [3.71, 6.11, 9.67], [8.89, 9.05, 9.66], [6.85, 0.97, 9.66], [6.5, 4.15, 9.85], [1.1, 1.17, 10.11], [9.12, 6.37, 10.24], [4.01, 9.01, 9.97], [7.69, 7.78, 10.96], [7.72, 2.53, 10.69], [2.57, 2.4, 11.03], [2.56, 7.49, 10.91], [5.23, 0.53, 10.8], [10.04, 4.73, 11.11], [10.08, 9.92, 11.08], [5.19, 5.23, 11.0], [9.01, 1.28, 11.97], [3.97, 3.8, 11.9], [6.16, 8.99, 11.88], [1.17, 6.22, 11.92], [3.58, 1.02, 12.28], [1.59, 8.98, 12.17], [6.66, 6.25, 12.22], [8.54, 3.94, 12.34], [3.91, 6.59, 12.37], [6.3, 1.67, 12.34], [8.94, 8.68, 12.5], [1.24, 3.5, 12.27], [2.58, 5.07, 13.15], [7.54, 0.09, 13.14], [9.78, 2.54, 13.5], [0.34, 7.61, 13.48], [5.43, 7.64, 13.45], [4.77, 2.49, 13.5], [7.59, 5.09, 13.82], [2.55, 10.12, 13.81], [6.28, 3.51, 14.58], [3.87, 8.58, 14.58], [1.2, 1.57, 14.58], [8.95, 6.64, 14.58], [6.64, 9.04, 14.67], [8.58, 1.11, 14.67], [3.51, 3.96, 14.67], [1.57, 6.19, 14.67], [1.11, 8.95, 15.04], [6.19, 6.28, 15.04], [3.96, 1.2, 15.04], [9.04, 3.87, 15.04], [2.54, 2.54, 16.01], [2.54, 7.61, 16.01], [7.61, 7.61, 16.01], [7.61, 2.54, 16.01], [0.0, 5.42, 16.01], [5.08, 9.81, 16.01], [5.08, 4.73, 16.01], [0.0, 0.34, 16.01], [3.96, 6.28, 16.98], [9.04, 8.95, 16.98], [1.11, 3.87, 16.98], [6.19, 1.2, 16.98], [8.58, 6.19, 17.34], [6.64, 3.96, 17.34], [1.57, 1.11, 17.34], [3.51, 9.04, 17.34], [8.95, 1.57, 17.43], [1.2, 6.64, 17.43], [3.87, 3.51, 17.43], [6.28, 8.58, 17.43], [7.61, 0.0, 18.2], [2.54, 5.08, 18.2], [4.73, 7.61, 18.54], [5.42, 2.54, 18.54], [0.34, 2.54, 18.54], [9.81, 7.61, 18.54], [2.54, 0.0, 18.88], [7.61, 5.08, 18.88], [1.2, 8.58, 19.66], [8.95, 3.51, 19.66], [6.28, 6.64, 19.66], [3.87, 1.57, 19.66], [1.57, 3.96, 19.75], [3.51, 6.19, 19.75], [8.58, 9.04, 19.75], [6.64, 1.11, 19.75], [6.19, 3.87, 20.11], [1.11, 1.2, 20.11], [9.04, 6.28, 20.11], [3.96, 8.95, 20.11], [7.61, 7.61, 21.08], [7.61, 2.54, 21.08], [2.54, 2.54, 21.08], [2.54, 7.61, 21.08], [5.08, 0.34, 21.08], [0.0, 4.73, 21.08], [0.0, 9.81, 21.08], [5.08, 5.42, 21.08], [9.04, 1.2, 22.05], [3.96, 3.87, 22.05], [6.19, 8.95, 22.05], [1.11, 6.28, 22.05], [3.51, 1.11, 22.42], [1.57, 9.04, 22.42], [6.64, 6.19, 22.42], [8.58, 3.96, 22.42], [3.87, 6.64, 22.51], [6.28, 1.57, 22.51], [8.95, 8.58, 22.51], [1.2, 3.51, 22.51], [2.54, 5.07, 23.26], [7.59, 0.01, 23.27], [9.84, 2.52, 23.59], [0.36, 7.63, 23.61], [5.38, 7.64, 23.61], [4.71, 2.51, 23.6], [7.65, 5.12, 23.92], [2.55, 10.12, 23.95], [6.28, 3.56, 24.65], [3.84, 8.54, 24.8], [1.21, 1.54, 24.76], [8.97, 6.68, 24.89], [6.55, 9.09, 24.85], [8.6, 1.13, 24.75], [3.48, 3.91, 24.76], [1.59, 6.23, 24.81], [1.11, 8.95, 25.18], [6.26, 6.32, 25.16], [3.97, 1.11, 25.2], [9.07, 3.94, 25.15], [2.59, 2.42, 26.16], [2.46, 7.68, 26.26], [7.58, 7.72, 26.11], [7.6, 2.6, 25.99], [0.1, 5.44, 26.07], [4.96, 9.68, 26.29], [5.08, 4.79, 26.02], [0.01, 0.32, 26.15], [3.88, 6.26, 26.92], [8.96, 8.99, 27.03], [1.2, 3.9, 26.97], [6.21, 1.16, 26.93], [6.7, 4.14, 27.44], [1.44, 1.08, 27.64], [3.38, 9.05, 27.64], [8.9, 1.71, 27.37], [1.05, 6.63, 27.67], [4.05, 3.42, 27.33], [6.33, 8.42, 27.7], [7.6, 0.03, 28.1], [2.69, 5.07, 28.06], [5.58, 2.51, 28.47], [0.23, 2.68, 28.44], [2.32, 3.25, 29.23], [2.91, 8.65, 40.64], [3.3, 0.45, 38.96], [3.69, 2.4, 37.14], [3.31, 0.45, 35.33], [3.72, 2.41, 33.5], [3.22, 0.27, 31.74], [3.61, 2.14, 30.15], [6.82, 7.87, 40.64], [7.21, 9.82, 38.96], [7.6, 1.62, 37.14], [7.21, 9.82, 35.33], [7.68, 1.66, 33.44], [7.22, 9.77, 31.72], [7.68, 1.64, 30.22], [4.48, 6.31, 40.64], [4.86, 8.26, 38.96], [5.26, 0.06, 37.14], [4.87, 8.26, 35.33], [5.26, 0.05, 33.52], [4.86, 8.3, 31.72], [5.33, 0.12, 30.03], [0.57, 7.09, 40.64], [0.96, 9.04, 38.96], [1.35, 0.84, 37.14], [0.96, 9.04, 35.33], [1.35, 0.73, 33.61], [1.01, 8.95, 31.66], [1.49, 0.44, 29.73], [8.38, 5.53, 40.64], [8.77, 7.48, 38.96], [9.16, 9.43, 37.14], [8.77, 7.48, 35.33], [9.16, 9.41, 33.54], [8.64, 7.56, 31.73], [9.24, 9.31, 29.98], [6.04, 3.97, 40.64], [6.43, 5.92, 38.96], [6.82, 7.87, 37.14], [6.43, 5.92, 35.33], [6.8, 7.92, 33.57], [6.38, 6.13, 31.65], [6.69, 7.87, 29.73], [3.7, 2.41, 40.64], [4.08, 4.36, 38.96], [4.48, 6.31, 37.14], [4.09, 4.36, 35.33], [4.45, 6.31, 33.47], [4.44, 4.32, 31.54], [4.4, 6.43, 29.87], [2.13, 4.75, 40.64], [2.52, 6.7, 38.96], [2.91, 8.65, 37.14], [2.52, 6.7, 35.33], [2.93, 8.63, 33.59], [2.56, 6.91, 31.64], [3.25, 8.68, 29.57], [9.94, 3.19, 40.64], [0.18, 5.14, 38.96], [0.57, 7.09, 37.14], [0.18, 5.14, 35.33], [0.6, 7.17, 33.64], [0.15, 5.63, 31.79], [0.74, 7.12, 29.69], [7.6, 1.62, 40.64], [7.99, 3.58, 38.96], [8.38, 5.53, 37.14], [7.99, 3.57, 35.33], [8.3, 5.5, 33.46], [7.42, 3.83, 31.49], [8.61, 5.75, 29.9], [5.26, 0.06, 40.64], [5.64, 2.01, 38.96], [6.04, 3.96, 37.14], [5.65, 2.01, 35.33], [6.01, 3.96, 33.61], [5.62, 1.99, 31.76], [6.34, 4.95, 29.33], [1.35, 0.84, 40.64], [1.74, 2.8, 38.96], [2.13, 4.74, 37.14], [1.74, 2.79, 35.33], [2.18, 4.7, 33.4], [1.7, 2.47, 31.84], [2.05, 4.68, 30.57], [9.16, 9.43, 40.64], [9.55, 1.23, 38.96], [9.94, 3.18, 37.14], [9.55, 1.23, 35.33], [9.9, 3.22, 33.48], [9.72, 1.02, 31.68], [9.73, 3.42, 30.76]], "relaxed_positions_A": [[9.06, 6.18, 7.36], [4.91, 7.55, 8.89], [9.81, 7.58, 8.57], [2.46, 0.05, 9.1], [8.01, 5.12, 8.78], [1.59, 8.31, 9.01], [9.25, 3.57, 9.57], [6.76, 7.0, 9.12], [3.76, 1.6, 9.46], [3.71, 6.11, 9.67], [8.89, 9.05, 9.66], [6.85, 0.97, 9.66], [6.5, 4.15, 9.85], [1.1, 1.17, 10.11], [9.12, 6.37, 10.24], [4.01, 9.01, 9.97], [7.69, 7.78, 10.96], [7.72, 2.53, 10.69], [2.57, 2.4, 11.03], [2.56, 7.49, 10.91], [5.23, 0.53, 10.8], [10.04, 4.73, 11.11], [10.08, 9.92, 11.08], [5.19, 5.23, 11.0], [9.01, 1.28, 11.97], [3.97, 3.8, 11.9], [6.16, 8.99, 11.88], [1.17, 6.22, 11.92], [3.58, 1.02, 12.28], [1.59, 8.98, 12.17], [6.66, 6.25, 12.22], [8.54, 3.94, 12.34], [3.91, 6.59, 12.37], [6.3, 1.67, 12.34], [8.94, 8.68, 12.5], [1.24, 3.5, 12.27], [2.58, 5.07, 13.15], [7.54, 0.09, 13.14], [9.78, 2.54, 13.5], [0.34, 7.61, 13.48], [5.43, 7.64, 13.45], [4.77, 2.49, 13.5], [7.59, 5.09, 13.82], [2.55, 10.12, 13.81], [6.28, 3.51, 14.58], [3.87, 8.58, 14.58], [1.2, 1.57, 14.58], [8.95, 6.64, 14.58], [6.64, 9.04, 14.67], [8.58, 1.11, 14.67], [3.51, 3.96, 14.67], [1.57, 6.19, 14.67], [1.11, 8.95, 15.04], [6.19, 6.28, 15.04], [3.96, 1.2, 15.04], [9.04, 3.87, 15.04], [2.54, 2.54, 16.01], [2.54, 7.61, 16.01], [7.61, 7.61, 16.01], [7.61, 2.54, 16.01], [0.0, 5.42, 16.01], [5.08, 9.81, 16.01], [5.08, 4.73, 16.01], [0.0, 0.34, 16.01], [3.96, 6.28, 16.98], [9.04, 8.95, 16.98], [1.11, 3.87, 16.98], [6.19, 1.2, 16.98], [8.58, 6.19, 17.34], [6.64, 3.96, 17.34], [1.57, 1.11, 17.34], [3.51, 9.04, 17.34], [8.95, 1.57, 17.43], [1.2, 6.64, 17.43], [3.87, 3.51, 17.43], [6.28, 8.58, 17.43], [7.61, 0.0, 18.2], [2.54, 5.08, 18.2], [4.73, 7.61, 18.54], [5.42, 2.54, 18.54], [0.34, 2.54, 18.54], [9.81, 7.61, 18.54], [2.54, 0.0, 18.88], [7.61, 5.08, 18.88], [1.2, 8.58, 19.66], [8.95, 3.51, 19.66], [6.28, 6.64, 19.66], [3.87, 1.57, 19.66], [1.57, 3.96, 19.75], [3.51, 6.19, 19.75], [8.58, 9.04, 19.75], [6.64, 1.11, 19.75], [6.19, 3.87, 20.11], [1.11, 1.2, 20.11], [9.04, 6.28, 20.11], [3.96, 8.95, 20.11], [7.61, 7.61, 21.08], [7.61, 2.54, 21.08], [2.54, 2.54, 21.08], [2.54, 7.61, 21.08], [5.08, 0.34, 21.08], [0.0, 4.73, 21.08], [0.0, 9.81, 21.08], [5.08, 5.42, 21.08], [9.04, 1.2, 22.05], [3.96, 3.87, 22.05], [6.19, 8.95, 22.05], [1.11, 6.28, 22.05], [3.51, 1.11, 22.42], [1.57, 9.04, 22.42], [6.64, 6.19, 22.42], [8.58, 3.96, 22.42], [3.87, 6.64, 22.51], [6.28, 1.57, 22.51], [8.95, 8.58, 22.51], [1.2, 3.51, 22.51], [2.54, 5.07, 23.28], [7.59, 0.01, 23.28], [9.84, 2.53, 23.6], [0.35, 7.64, 23.62], [5.37, 7.64, 23.63], [4.71, 2.5, 23.62], [7.66, 5.12, 23.93], [2.55, 10.13, 23.97], [6.29, 3.56, 24.64], [3.83, 8.56, 24.81], [1.22, 1.56, 24.77], [8.97, 6.68, 24.87], [6.54, 9.09, 24.83], [8.6, 1.14, 24.74], [3.48, 3.89, 24.75], [1.57, 6.25, 24.79], [1.1, 8.97, 25.17], [6.26, 6.32, 25.15], [3.97, 1.11, 25.21], [9.07, 3.95, 25.15], [2.6, 2.42, 26.2], [2.44, 7.7, 26.28], [7.57, 7.73, 26.1], [7.6, 2.59, 26.0], [0.1, 5.45, 26.08], [4.94, 9.68, 26.34], [5.09, 4.78, 26.01], [0.01, 0.34, 26.16], [3.85, 6.24, 26.78], [8.95, 9.01, 27.0], [1.22, 3.93, 26.97], [6.23, 1.16, 26.93], [6.73, 4.14, 27.42], [1.44, 1.11, 27.65], [3.37, 9.02, 27.71], [8.91, 1.72, 27.36], [1.02, 6.65, 27.65], [4.09, 3.43, 27.33], [6.31, 8.43, 27.68], [7.62, 0.02, 28.13], [2.73, 5.12, 28.06], [5.62, 2.51, 28.5], [0.22, 2.73, 28.44], [2.35, 3.23, 29.2], [2.93, 8.64, 40.66], [3.32, 0.44, 38.99], [3.71, 2.39, 37.17], [3.32, 0.44, 35.36], [3.71, 2.39, 33.54], [3.26, 0.32, 31.78], [3.62, 2.15, 30.15], [6.84, 7.86, 40.66], [7.22, 9.81, 38.99], [7.62, 1.61, 37.17], [7.23, 9.81, 35.36], [7.7, 1.64, 33.46], [7.22, 9.74, 31.73], [7.69, 1.6, 30.24], [4.49, 6.3, 40.66], [4.88, 8.25, 38.99], [5.27, 0.05, 37.17], [4.88, 8.25, 35.36], [5.27, 0.03, 33.56], [4.84, 8.29, 31.73], [5.3, 0.09, 30.04], [0.59, 7.08, 40.66], [0.98, 9.03, 38.99], [1.37, 0.83, 37.17], [0.98, 9.03, 35.36], [1.36, 0.72, 33.62], [1.05, 8.96, 31.68], [1.48, 0.52, 29.76], [8.4, 5.52, 40.66], [8.78, 7.47, 38.99], [9.18, 9.42, 37.17], [8.79, 7.47, 35.36], [9.17, 9.42, 33.57], [8.72, 7.55, 31.79], [9.25, 9.26, 30.0], [6.05, 3.95, 40.66], [6.44, 5.91, 38.99], [6.83, 7.86, 37.17], [6.45, 5.9, 35.36], [6.81, 7.91, 33.57], [6.41, 6.11, 31.69], [6.7, 7.86, 29.72], [3.71, 2.39, 40.66], [4.1, 4.34, 38.99], [4.49, 6.29, 37.17], [4.1, 4.34, 35.36], [4.47, 6.3, 33.51], [4.39, 4.3, 31.64], [4.41, 6.36, 29.98], [2.15, 4.74, 40.66], [2.54, 6.69, 38.99], [2.93, 8.64, 37.17], [2.54, 6.69, 35.36], [2.94, 8.63, 33.6], [2.56, 6.87, 31.7], [3.14, 8.67, 29.68], [9.96, 3.17, 40.66], [0.2, 5.12, 38.99], [0.59, 7.07, 37.17], [0.2, 5.12, 35.36], [0.6, 7.18, 33.66], [0.18, 5.57, 31.83], [0.73, 7.04, 29.73], [7.62, 1.61, 40.66], [8.0, 3.56, 38.99], [8.4, 5.51, 37.17], [8.01, 3.56, 35.36], [8.3, 5.49, 33.48], [7.36, 3.8, 31.45], [8.63, 5.74, 29.98], [5.27, 0.05, 40.66], [5.66, 2.0, 38.99], [6.05, 3.95, 37.17], [5.66, 2.0, 35.36], [6.03, 3.93, 33.62], [5.61, 1.96, 31.79], [6.38, 5.02, 29.27], [1.37, 0.83, 40.66], [1.76, 2.78, 38.99], [2.15, 4.73, 37.17], [1.76, 2.78, 35.36], [2.2, 4.69, 33.44], [1.73, 2.49, 31.86], [2.05, 4.68, 30.51], [9.18, 9.42, 40.66], [9.57, 1.22, 38.99], [9.96, 3.17, 37.17], [9.57, 1.22, 35.36], [9.92, 3.21, 33.49], [9.72, 0.99, 31.69], [9.7, 3.4, 30.79]], "largest_force_eV_per_A": 0.048}, "notes_on_the_results": {"warnings": ["Alone, the slab of In₂O₃ has states deep in its gap, as a face that isn't fully reconstructed does. Its bare levels, the dipole and the work may therefore be far from a real surface's, and so may the line-up where the crystals hardly bond.", "The Fermi level has reached r²SCAN's own conduction band, whose carriers hold it back, so the barriers are less sure. The edges are read just behind the relaxed atoms.", "The joined cell has rearranged, moving an atom of O in In₂O₃ by 1.3 Å and an atom of Rh in Rh by 1.3 Å, and another search could end elsewhere.", "Alone, the slab of In₂O₃ has rearranged, moving an atom of O by 2.9 Å. Its bare levels are that slab's, and the work is measured against it.", "The method joins the film to the table's slab again only where under 0.5 J/m² of work is left, so this joined cell is the search's own, and may not be the lowest. A lower one would have a higher work, and could have another line-up and dipole.", "The comparison with measurements had each search's own bare slabs and joined cell, so it doesn't test a work that is found this way."]}, "run_times": ["structure search with the learned potential PET-MAD and D3 (251 atoms): 1,018 s on 16 vCPUs (AMD EPYC).", "r²SCAN+rVV10 potentials and edges of a bulk crystal in our DFT code (40 atoms): 42 s on 16 vCPUs (Intel Xeon).", "HSE06 band edges of a bulk crystal in our DFT code (40 atoms): 15 s on 60 vCPUs (AMD EPYC).", "r²SCAN+rVV10 relaxation of a slab in our DFT code, 5 runs (91 to 251 atoms): 109 to 1,278 s each on 16 vCPUs (AMD EPYC, Intel Xeon).", "r²SCAN+rVV10 single point of a slab in our DFT code, 2 runs (251 atoms): 563 to 590 s each on 60 vCPUs (AMD EPYC, Intel Xeon).", "r²SCAN+rVV10 single point of a slab in our DFT code, 3 runs (91 to 160 atoms): 74 to 524 s each on 16 vCPUs (AMD EPYC, Intel Xeon).", "r²SCAN+rVV10 single point of the table's slab in our DFT code (160 atoms): 214 s on 16 vCPUs (AMD EPYC).", "HSE06 band edges of In₂O₃, at listed points and over the zone, in our DFT code (40 atoms): 23 s on 16 vCPUs (Intel Xeon)."]}